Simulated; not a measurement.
{"material": "Pm-3m HoRh(110) on Fm-3m GeTe(110)", "family": "metals on semiconductors and insulators", "design": {"substrate": "GeTe Fm-3m", "film": "HoRh", "fit": 1}, "method": "One abrupt interface between two stoichiometric slabs in vacuum, at 0 K, with the film strained to the substrate. Indices are on the axes of each space group's standard setting. Each crystal was relaxed beforehand in r²SCAN+rVV10 in VASP. The learned potential PET-MAD ranked its faces and endings, and with D3 chose the arrangement, and but for magnetic metals and some other magnets set the film's thinning and inner displacements and each slab's far face, which DFT holds as they are. r²SCAN+rVV10 in our DFT code (PAW, 480 eV, dipole correction) relaxed up to 6 Å on each side of the interface, and the same atoms of each slab alone, for up to three pairs of endings. The values are those of the pair with the highest work of separation less the cost of its two cuts, which is the potential's less what the bare slabs gain in DFT. Band edges are those of the unstrained bulk crystals in HSE06, plus any spin–orbit shift from r²SCAN in VASP, lined up by the atoms' potentials in each slab's middle, and followed to the interface along any field there.", "check_against_measurements": {"summary": "The barriers were compared with published measurements on 249 pairs, whatever face was measured and with a pair's two barriers related by its measured gap, and were 0.45 eV off for electrons and 0.53 for holes (root mean square), with the largest misses on wide gaps. Their differences between two substrates under one metal beat predicting none, though for electrons only narrowly without the gaps of over 5 eV, but those between two metals on one substrate didn't: they were 0.44 eV off against 0.38, though 70% of those measured at 0.2 eV or more had the right sign. The works were compared with those of 62 pairs, mostly from liquid drops on ceramics or glass and then raised by 28% (the median by which the solid metals' calculated surface energies exceed their liquids' measured surface tensions), and were 0.76 J/m² too high on average, most of all on nitrides, SiC and diamond, and their differences were worse than predicting none (1.04 against 0.54 J/m²). The dipole is unchecked. Where two metals' barriers were calculated to differ by 0.65 eV or more, the measured difference was typically a third of that, so a ranking of metals is the calculation's, and may not hold in real contacts. The 25 electron barriers that were calculated at 0.6 eV or less, with 1.5 eV or more for holes, were 0.5 eV too low on average. About a fifth of the library was added after this comparison: most of its magnets, ordered alloys and semimetals, every crystal of over 24 atoms, and those with Pr, Nd or a noble gas. Eleven electron barriers with those metals, seven of them Cr's, were then 0.77 eV off, or 0.43 without Cr on BN, which was 2.2 eV too low. Three more were stopped unfinished.", "properties": {"electron barrier": {"bar": "missed, with an error in a change of substrate of 0.63 eV, against a bar of 0.40 and 1.31 for predicting no change", "least_change_taken_as_resolved": "0.65 eV"}, "hole barrier": {"bar": "missed, with an error in a change of substrate of 0.80 eV, against a bar of 0.40 and 1.71 for predicting no change", "least_change_taken_as_resolved": "0.8 eV"}}, "failed": {"a barrier's change between two metals on one substrate": "an error of 0.44 eV, against a bar of 0.40 and 0.38 for predicting no change", "work of separation": "an error in a change of 1.04 J/m², against a bar of 0.45 and 0.54 for predicting no change"}}, "known_limit": "Against measurements of liquid metals on crystals with a gap, this method's works of separation did worse than predicting no change. They are those of ideal, clean faces, and can be many times the measured ones, above all on diamond, SiC and nitrides. Where our DFT code holds a lanthanide's 4f shell in the core, it uses pslibrary's PAW files with an added f projector. That projector was set by agreement with VASP, so a repeat in VASP isn't wholly independent. Our DFT code often warns that a k-mesh, which is shifted off Γ, lacks the crystal's symmetry. For 107 bulk crystals with that warning, the HSE06 gaps were within 0.1 eV of VASP's. Its effect on the slabs is untested.", "warnings": ["Spin–orbit coupling may close or invert GeTe's gap, which these edges don't allow for, so they may be out by a few tenths of an eV.", "The 4f electrons of Ho are held in the core, as for a trivalent atom, by pslibrary's PAW files with an added f projector that was set by agreement with VASP.", "Nothing tests whether the two crystals would react, or whether this interface could be grown. Other faces, endings or oxygen contents can give very different values."], "caution": "Some of these results are doubtful; see the notes after them.", "substrate": {"formula": "GeTe", "space_group": "Fm-3m", "lattice_lengths_A": [5.945, 5.945, 5.945], "face": "(110)", "cells_in_the_ending": 1, "outer_planes_before_relaxing": "GeTe, GeTe at 2.1 Å", "hse06_gap_eV": 0.28, "r2scan_rvv10_gap_without_spin_orbit_coupling_eV": 0.12, "spin_orbit_coupling_included": true, "bare_ionisation_energy_eV": 4.57, "bare_electron_affinity_eV": 4.29}, "film": {"formula": "HoRh", "space_group": "Pm-3m", "lattice_lengths_A": [3.374, 3.374, 3.374], "face": "(110)", "cells_in_the_ending": 1, "outer_planes_before_relaxing": "HoRh, HoRh at 2.4 Å", "note": "The lattice lengths are the unstrained crystal's, and the bare levels the strained film's.", "bare_work_function_eV": 3.72}, "fit": "3 cells of HoRh(110) on 2 of GeTe(110), with [1-11] along [001], in 50.0 Å² and 74 atoms; the film is strained by +1.7% and +1.7% in the plane and −1.7% along its normal", "values": {"electron_barrier_eV": 0.39, "hole_barrier_eV": -0.11, "work_of_separation_J_per_m2": 2.14, "shortest_distance_across_A": 2.46, "interface_dipole_eV": -0.96}, "standard_errors": {"electron_barrier_eV": 0.2, "hole_barrier_eV": 0.2, "interface_dipole_eV": 0.2}, "definitions": {"electron_barrier_eV": "The substrate's conduction edge less the Fermi level.", "hole_barrier_eV": "The Fermi level less the substrate's valence edge.", "work_of_separation_J_per_m2": "The energy to part the interface into two relaxed slabs, with the film still strained.", "shortest_distance_across_A": "The shortest distance between an atom of the substrate and one of the film.", "interface_dipole_eV": "How far joining raises the film's levels against the substrate's, from where a common vacuum level puts them.", "standard_errors": "Rough allowances for tied endings, a field in a slab, charge in r²SCAN's bands or a semimetal's gap on the k-mesh. They aren't statistical, and leave out the method's own error."}, "search": ["the learned potential PET-MAD, with D3's dispersion, relaxed 32 placings, and has a work of separation of 2.15 J/m² for this one", "GeTe ends, before relaxing and in one cell of its face, in GeTe, GeTe at 2.1 Å", "HoRh ends, before relaxing and in one cell of its face, in HoRh, HoRh at 2.4 Å", "the potential has no spin, and was given Y in place of Ho"], "other_endings": [], "bonding": "shortest distance across 2.46 Å (Rh–Ge, the film's atom first); contacts within 1.17 times their covalent radii and 0.7 Å of both atoms' shortest: Rh–Ge 8.0 per nm² at 2.46–2.79 Å, Rh–Te 4.0 per nm² at 2.81–2.83 Å, Ho–Ge 4.0 per nm² at 2.81–2.82 Å, Ho–Te 8.0 per nm² at 3.07–3.10 Å", "structure": {"cell_A": [[0.0, 5.945, 0.0], [-8.407, 0.0, 0.0], [0.0, 0.0, 46.08]], "symbols": "Ge Te Ge Te Ge Te Ge Te Ge Te Ge Te Ge Te Ge Te Ge Te Ge Te Ge Te Ge Te Ge Te Ge Te Ge Te Ge Te Ge Te Ge Te Ge Te Ge Te Ge Te Ge Te Ho Rh Ho Rh Ho Rh Ho Rh Ho Rh Ho Rh Ho Rh Ho Rh Ho Rh Ho Rh Ho Rh Ho Rh Ho Rh Ho Rh Ho Rh", "substrate_atoms": 44, "positions_from_the_learned_potential_A": [[-4.2, 0.17, 6.84], [-4.2, 2.89, 6.55], [-2.1, 3.04, 8.44], [-2.1, 5.88, 8.68], [-4.2, 0.19, 10.96], [-4.2, 2.92, 10.88], [-2.1, 2.97, 12.92], [-2.1, 0.0, 12.92], [-4.2, 0.0, 15.02], [-4.2, 2.97, 15.02], [-2.1, 2.97, 17.12], [-2.1, 0.0, 17.12], [-4.2, 0.0, 19.22], [-4.2, 2.97, 19.22], [-2.1, 2.97, 21.32], [-2.1, 0.0, 21.32], [-4.31, 5.85, 23.59], [-4.21, 3.02, 23.43], [-2.08, 2.85, 25.42], [-2.11, 0.04, 25.54], [-3.58, 0.42, 28.1], [-4.25, 2.99, 27.55], [-8.4, 0.17, 6.84], [-8.4, 2.89, 6.55], [-6.3, 3.04, 8.44], [-6.3, 5.88, 8.68], [-8.41, 0.19, 10.96], [-0.0, 2.92, 10.88], [-6.31, 2.97, 12.92], [-6.31, 0.0, 12.92], [0.0, 0.0, 15.02], [0.0, 2.97, 15.02], [-6.31, 2.97, 17.12], [-6.31, 0.0, 17.12], [0.0, 0.0, 19.22], [0.0, 2.97, 19.22], [-6.31, 2.97, 21.32], [-6.31, 0.0, 21.32], [-8.29, 5.88, 23.58], [-0.01, 3.03, 23.43], [-6.3, 2.78, 25.44], [-6.31, 0.03, 25.6], [-0.62, 5.53, 28.09], [-8.4, 2.97, 27.54], [-7.71, 1.0, 39.53], [-7.72, 3.96, 39.28], [-6.31, 2.97, 37.09], [-0.71, 1.98, 37.18], [-7.71, 0.99, 34.72], [-7.71, 3.96, 34.72], [-6.32, 2.97, 32.4], [-0.7, 2.01, 32.27], [-7.52, 1.21, 29.9], [-7.82, 4.17, 30.07], [-2.11, 2.98, 39.53], [-2.11, 5.94, 39.28], [-0.71, 4.95, 37.09], [-3.51, 3.96, 37.18], [-2.11, 2.97, 34.72], [-2.11, 0.0, 34.72], [-0.7, 4.99, 32.35], [-3.52, 3.94, 32.27], [-2.11, 2.97, 29.86], [-2.1, 5.94, 29.99], [-4.91, 4.96, 39.53], [-4.91, 1.98, 39.28], [-3.51, 0.99, 37.09], [-6.31, 0.0, 37.18], [-4.91, 4.95, 34.72], [-4.91, 1.98, 34.72], [-3.51, 0.96, 32.35], [-6.31, 0.0, 32.28], [-5.1, 4.74, 29.91], [-4.8, 1.76, 30.06]], "relaxed_positions_A": [[-4.2, 0.17, 6.84], [-4.2, 2.89, 6.55], [-2.1, 3.04, 8.44], [-2.1, 5.88, 8.68], [-4.2, 0.19, 10.96], [-4.2, 2.92, 10.88], [-2.1, 2.97, 12.92], [-2.1, 0.0, 12.92], [-4.2, 0.0, 15.02], [-4.2, 2.97, 15.02], [-2.1, 2.97, 17.12], [-2.1, 0.0, 17.12], [-4.2, 0.0, 19.22], [-4.2, 2.97, 19.22], [-2.1, 2.97, 21.32], [-2.1, 0.0, 21.32], [-4.33, 5.85, 23.56], [-4.19, 2.99, 23.44], [-2.08, 2.86, 25.41], [-2.1, 0.02, 25.58], [-3.57, 0.34, 28.07], [-4.25, 2.95, 27.63], [-8.4, 0.17, 6.84], [-8.4, 2.89, 6.55], [-6.3, 3.04, 8.44], [-6.3, 5.88, 8.68], [-8.41, 0.19, 10.96], [-0.0, 2.92, 10.88], [-6.31, 2.97, 12.92], [-6.31, 0.0, 12.92], [0.0, 0.0, 15.02], [0.0, 2.97, 15.02], [-6.31, 2.97, 17.12], [-6.31, 0.0, 17.12], [0.0, 0.0, 19.22], [0.0, 2.97, 19.22], [-6.31, 2.97, 21.32], [-6.31, 0.0, 21.32], [-8.28, 5.89, 23.55], [-0.02, 2.99, 23.44], [-6.29, 2.78, 25.44], [-6.31, -0.01, 25.57], [-0.62, 5.6, 28.07], [-8.39, 3.0, 27.62], [-7.71, 1.0, 39.46], [-7.71, 3.96, 39.21], [-6.31, 2.98, 37.03], [-0.71, 1.98, 37.11], [-7.71, 0.99, 34.65], [-7.71, 3.97, 34.65], [-6.31, 2.98, 32.37], [-0.71, 2.0, 32.27], [-7.58, 1.16, 29.95], [-7.74, 4.19, 30.1], [-2.11, 2.98, 39.46], [-2.11, 5.94, 39.21], [-0.7, 4.96, 37.03], [-3.51, 3.97, 37.11], [-2.11, 2.98, 34.65], [-2.11, 0.0, 34.65], [-0.71, 4.97, 32.33], [-3.51, 3.95, 32.27], [-2.11, 2.97, 29.87], [-2.11, 5.94, 30.02], [-4.91, 4.96, 39.46], [-4.91, 1.98, 39.21], [-3.51, 0.99, 37.03], [-6.31, 0.0, 37.11], [-4.91, 4.96, 34.65], [-4.91, 1.98, 34.65], [-3.5, 0.98, 32.33], [-6.31, 0.0, 32.3], [-5.05, 4.79, 29.95], [-4.89, 1.75, 30.09]], "largest_force_eV_per_A": 0.027}, "notes_on_the_results": {"warnings": ["The Fermi level has reached r²SCAN's own valence band, whose carriers hold it back, so the barriers are less sure. The edges are read just behind the relaxed atoms.", "A negative barrier's size isn't reliable, since the edges were corrected after the charge had settled, and the k-mesh misses the band's extremum. It means that there is little or no barrier, and that the other is about the gap."]}, "run_times": ["structure search with the learned potential PET-MAD and D3 (74 atoms): 137 s on 16 vCPUs (AMD EPYC).", "r²SCAN+rVV10 potentials and edges of a bulk crystal in our DFT code (2 atoms): 3 s on 16 vCPUs (AMD EPYC).", "HSE06 band edges of a bulk crystal in our DFT code (2 atoms): 5 s on 16 vCPUs (AMD EPYC).", "r²SCAN+rVV10 relaxation of a slab in our DFT code, 3 runs (30 to 74 atoms): 55 to 360 s each on 16 vCPUs (AMD EPYC, Intel Xeon).", "r²SCAN+rVV10 single point of a slab in our DFT code, 3 runs (30 to 74 atoms): 35 to 252 s each on 16 vCPUs (AMD EPYC, Intel Xeon)."]}